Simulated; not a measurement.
{"title": "Diffusion of F through W₂C, as an interstitial", "series": ["F in conducting carbides, between the sites", "Light impurities in W₂C, between the sites"], "method": "Plane-wave PAW DFT in VASP 6.6.1, in a neutral periodic cell of the ideal crystal, of fixed size, with no spin–orbit coupling. The supercells have no spin, though PBEsol tested the guest's main structures for a moment. The learned potentials PET-MAD-S 1.6 and PET-OMAD-S 1.0 proposed structures and shaped the optimiser's steps, and give none of the values. r²SCAN relaxed them with quicker settings: a coarse 2×2×2 k-mesh, a smearing of 0.2 eV, a cutoff of 400 eV, and softer PAW datasets, some with fewer semicore shells. Those also gave the guest's force constants, by central differences with the host held still. Its final energies are single points at 500 eV, with the recommended or harder datasets, on a 5×5×5 mesh in the coarse mesh's density (Harris's energy), extrapolated from a smearing of 0.1 eV to none. For those each structure was given any symmetry that it had within 0.1 Å, and stretched to those datasets' lattice, which was relaxed at 800 eV. r²SCAN+rVV10, PBEsol and RPBE gave single points at those structures on the coarse mesh, stretched to each one's own lattice (for r²SCAN+rVV10 only to first order, by the pressure), and take r²SCAN's correction for the mesh and its force constants. Each relaxed its own gases and elements.", "search": "Between them the potentials found 21 forms and tried 77 paths. r²SCAN's runs on those that could matter numbered 21 for single points, 1 for relaxations and 5 for searches for saddles. Each new saddle that converged was followed down to its ends. Twenty random cases were searched again, harder and from another seed but with the same potentials. They gave no path that was over 0.02 eV (1%) lower. The guest may push out a host atom that stays near, but the crystal has no other defect. In a real film, grain boundaries are often much faster than the lattice.", "definitions": "A migration barrier is the highest saddle of the lowest path found on which the guest can travel without end in those directions, over its lowest form. Directions are on the conventional cell's three axes. The diffusivity is a lone interstitial's, from harmonic transition-state theory for each hop found, summed over the crystal's network of them. It counts only the guest's own vibrations, and leaves out the host's, tunnelling, recrossing, expansion, melting and changes of phase. The theory fails where a barrier is under a few kT, and an error of 0.1 eV is 0.75 decades at 400 °C. The activation energy and D₀ are those of the tangent to ln D against 1/kT. The permeability is the interstitials' steady flux times a film's thickness, with 1 bar of each named gas on one side and no guest on the other. It assumes a dilute solution, surfaces in equilibrium with the gases, and that no compound of the guest forms, so under a reactive gas it's only a coefficient, to be scaled down to the guest's real activity. A relaxation volume is the defect's swelling of the crystal at a fixed shape: the rise in the cell's pressure times its volume, over the bulk modulus for an even scaling of the perfect crystal. A free crystal's can differ much where the crystal is anisotropic or its atoms shift under pressure, and a small one even in sign. The strain energy is roughly what the even swelling would release, and hasn't been taken off.", "known_errors": "We found no sound measurement for this sort of guest and host, so these values are unchecked. In tests, a still finer mesh moved barriers by up to 0.04 eV (3%) in eight cases, harder datasets at 600 eV by up to 0.01 eV (1%) in six, and a self-consistent density by as much in five. The fine mesh's own correction can be 0.2 eV (about 10%), so the path that the coarse one chose may not be quite the lowest. The cell's size wasn't tested. Relaxation volumes come from the coarse mesh, and were up to 12% off for five interstitials, and probably about 20% for copper's vacancy, though one doubtful test gave 50%. A hop that seemed to lie well under the highest had only one single point, which can miss its top.", "host": {"name": "W₂C", "structure": "ε-Fe₂N type, a hexagonal metal with half its octahedral holes filled", "space_group": "P-31m (162)", "r²SCAN lattice constants, Å": [5.234, 5.234, 4.748], "r²SCAN bulk modulus, under a uniform stretch with no relaxation, GPa": 356, "supercell": "108 sites, about 11 Å or more from their images", "formation energy, eV per atom": {"r²SCAN": -0.01, "r²SCAN+rVV10": -0.01, "PBEsol": -0.07, "RPBE": -0.04}, "r²SCAN mean Bader charges, e": {"W": 0.85, "C": -1.71}}, "traps": "In r²SCAN, the C vacancy binds this guest by 0.11 eV. In r²SCAN, the W vacancy binds this guest by 1.95 eV. With vacancies in equilibrium, r²SCAN has at most about 10^-4 of the guests as interstitials at 400 °C. So a measured diffusivity would be that much lower, unless the guest moves faster with vacancies, which wasn't calculated. Such traps lower the effective diffusivity, but not the steady permeation by interstitials.", "values": {"migration barrier within the (0 0 1) plane, eV": {"static": {"r²SCAN": 1.33, "r²SCAN+rVV10": 1.34, "PBEsol": 1.04, "RPBE": 1.09}, "with zero-point energies": {"r²SCAN": 1.33, "r²SCAN+rVV10": 1.35, "PBEsol": 1.04, "RPBE": 1.1}}, "migration barrier in all three dimensions, eV": {"static": {"r²SCAN": 2.4, "r²SCAN+rVV10": 2.46, "PBEsol": 2.33, "RPBE": 2.27}, "with zero-point energies": {"r²SCAN": 2.44, "r²SCAN+rVV10": 2.49, "PBEsol": 2.37, "RPBE": 2.31}}, "agreement": "r²SCAN, r²SCAN+rVV10, PBEsol and RPBE put the lowest static barrier from 1.04 to 1.34 eV, a spread of 23% of r²SCAN's value.", "diffusivity in the fastest direction": {"direction, in r²SCAN at 400 °C": "within the (0 0 1) plane", "log₁₀ D, with D in m²/s": {"100 °C": {"r²SCAN": -24.6, "r²SCAN+rVV10": -24.8, "PBEsol": -20.7, "RPBE": -21.4}, "400 °C": {"r²SCAN": -16.6, "r²SCAN+rVV10": -16.7, "PBEsol": -14.4, "RPBE": -14.8}, "800 °C": {"r²SCAN": -12.9, "r²SCAN+rVV10": -13.0, "PBEsol": -11.5, "RPBE": -11.8}}, "activation energy at 400 °C, eV": {"r²SCAN": 1.33, "r²SCAN+rVV10": 1.35, "PBEsol": 1.04, "RPBE": 1.09}, "log₁₀ D₀ at 400 °C, with D₀ in m²/s": {"r²SCAN": -6.6, "r²SCAN+rVV10": -6.6, "PBEsol": -6.6, "RPBE": -6.6}}, "diffusivity in the slowest direction": {"direction, in r²SCAN at 400 °C": "along [0 0 1]", "log₁₀ D, with D in m²/s": {"100 °C": {"r²SCAN": -39.5, "r²SCAN+rVV10": -40.2, "PBEsol": -38.5, "RPBE": -37.7}, "400 °C": {"r²SCAN": -24.9, "r²SCAN+rVV10": -25.3, "PBEsol": -24.4, "RPBE": -23.9}, "800 °C": {"r²SCAN": -18.2, "r²SCAN+rVV10": -18.4, "PBEsol": -17.9, "RPBE": -17.6}}, "activation energy at 400 °C, eV": {"r²SCAN": 2.41, "r²SCAN+rVV10": 2.47, "PBEsol": 2.35, "RPBE": 2.28}, "log₁₀ D₀ at 400 °C, with D₀ in m²/s": {"r²SCAN": -6.9, "r²SCAN+rVV10": -6.9, "PBEsol": -6.9, "RPBE": -6.9}}, "log₁₀ of the permeability in the fastest direction, in atoms m⁻¹ s⁻¹": {"under F₂": {"100 °C": {"r²SCAN": 0.9, "r²SCAN+rVV10": 1.8, "PBEsol": -2.1, "RPBE": -6.4}, "400 °C": {"r²SCAN": 8.5, "r²SCAN+rVV10": 9.0, "PBEsol": 6.9, "RPBE": 4.5}, "800 °C": {"r²SCAN": 12.1, "r²SCAN+rVV10": 12.4, "PBEsol": 11.1, "RPBE": 9.6}}, "under HF and H₂": {"100 °C": {"r²SCAN": -36.5, "r²SCAN+rVV10": -35.6, "PBEsol": -39.2, "RPBE": -42.1}, "400 °C": {"r²SCAN": -12.4, "r²SCAN+rVV10": -11.9, "PBEsol": -13.9, "RPBE": -15.5}, "800 °C": {"r²SCAN": -1.1, "r²SCAN+rVV10": -0.8, "PBEsol": -2.0, "RPBE": -3.1}}}}, "the lowest form, in r²SCAN": {"form": "The guest lies 2.11 Å from the nearest site, which is one of W.", "guest's nearest atoms' distances, Å": {"C": [2.4, 2.4, 2.93, 2.93, 2.93, 2.93, 2.93, 2.93], "W": [2.43, 2.43, 2.43, 2.43, 2.43, 2.43]}, "guest's Bader charge, e": -0.84, "guest's Bader volume, Å³": 8.7, "quanta of the guest's vibrations, meV": [13, 13, 45], "relaxation volume, Å³": 7.3, "strain energy of the fixed cell, eV": 0.04, "atoms around the guest (x y z from it, Å)": "C 0.00 0.00 -2.40; C 0.00 0.00 2.40; W 0.98 -1.70 1.43; W -1.96 0.00 1.43; W -0.98 -1.70 -1.43; W 0.98 1.70 1.43; W 1.96 0.00 -1.43; W -0.98 1.70 -1.43; C 2.54 1.47 0.00; C 0.00 2.93 0.00; C 0.00 -2.93 0.00; C -2.54 -1.47 0.00; C 2.54 -1.47 0.00; C -2.54 1.47 0.00"}, "the highest saddle for travel within the (0 0 1) plane, in r²SCAN": {"on a hop in which": "the guest moves 3.08 Å", "form": "The guest lies 1.89 Å from the nearest site, which is one of W.", "guest's nearest atoms' distances, Å": {"W": [2.15, 2.15, 2.37, 2.37, 2.54, 2.54], "C": [2.42, 2.42, 2.65]}, "guest's Bader charge, e": -0.85, "guest's Bader volume, Å³": 7.9, "quanta of the guest's vibrations across the path, meV": [32, 54], "relaxation volume, Å³": 9.3, "strain energy of the fixed cell, eV": 0.07, "atoms around the guest (x y z from it, Å)": "W -0.94 -1.35 1.37; W 0.94 -1.35 -1.37; W -1.89 0.42 -1.38; W 1.89 0.42 1.38; C 0.01 0.32 -2.40; C -0.01 0.32 2.40; W -0.96 1.92 1.35; W 0.96 1.92 -1.35; C 0.00 -2.65 0.00; C -2.57 1.81 0.02; C 2.57 1.81 -0.02; W -1.76 -2.68 -1.16; W 1.76 -2.68 1.16"}, "the highest saddle for travel in all three dimensions, in r²SCAN": {"on a hop in which": "the guest moves 3.03 Å", "form": "The guest lies 1.67 Å from the nearest site, which is one of W.", "guest's nearest atoms' distances, Å": {"W": [2.05, 2.05, 2.17, 2.42], "C": [2.2, 2.23, 2.23]}, "guest's Bader charge, e": -0.79, "guest's Bader volume, Å³": 7.5, "quanta of the guest's vibrations across the path, meV": [66, 75], "relaxation volume, Å³": 12.1, "strain energy of the fixed cell, eV": 0.12, "atoms around the guest (x y z from it, Å)": "W 2.00 -0.11 0.45; W -1.09 1.68 0.45; W -1.08 -1.88 -0.04; C 0.82 1.41 1.48; C 0.75 -1.76 -1.13; C -1.90 -0.23 -1.13; W -0.19 -0.33 -2.39; W -0.01 -0.01 2.76; W 1.66 2.87 0.22"}, "path": {"about": "These hops can be repeated without end, with any steps between forms that differ by under 0.35 Å, which are taken to have no barrier and aren't listed. Energies here are r²SCAN's with the quicker settings, which can be 0.1 eV or more off, over form A, which is the lowest. A form with no energy wasn't fully relaxed in DFT, and its shape may be a learned potential's. A is in none of these hops, so the barrier includes their forms' height over it, and reaching them from A may cost more.", "forms": {"A": {"energy, eV": 0.0, "form": "The guest lies 2.11 Å from the nearest site, which is one of W.", "guest's nearest atoms' distances, Å": {"C": [2.4, 2.4, 2.93, 2.93, 2.93, 2.93, 2.93, 2.93], "W": [2.43, 2.43, 2.43, 2.43, 2.43, 2.43]}}, "B": {"energy, eV": null, "form": "The guest lies 1.5 Å from the nearest site, which is one of W.", "guest's nearest atoms' distances, Å": {"W": [2.02, 2.09, 2.29, 2.3], "C": [2.35, 2.52, 2.52]}}}, "hops": [{"from": "B", "to": "B", "top, eV": null, "note": "No saddle was shown to join these forms. The path is a learned potential's or a straight one, which DFT checked only by single points."}, {"from": "B", "to": "B", "in which": "the guest moves 3.08 Å", "top, eV": 1.4}]}, "run_times": ["a perfect crystal, relaxed in r²SCAN in VASP, 4 runs (1 to 9 atoms): 68 to 2,898 s each on 32 vCPUs (AMD EPYC).", "a perfect crystal, relaxed in PBEsol in VASP, 3 runs (1 to 9 atoms): 49 to 1,292 s each on 32 vCPUs (AMD EPYC, Intel Xeon).", "a perfect crystal, relaxed in RPBE in VASP, 3 runs (1 to 9 atoms): 35 to 845 s each on 32 vCPUs (AMD EPYC, Intel Xeon).", "a perfect crystal, relaxed in r²SCAN+rVV10 in VASP, 3 runs (1 to 9 atoms): 68 to 3,375 s each on 32 vCPUs (AMD EPYC, Intel Xeon).", "a reference gas, relaxed in r²SCAN in VASP, with its vibrations, 3 runs (2 atoms): 197 to 355 s each on 16 vCPUs (AMD EPYC, Intel Xeon).", "a reference gas, relaxed in PBEsol in VASP, with its vibrations, 3 runs (2 atoms): 142 to 195 s each on 16 vCPUs (AMD EPYC, Intel Xeon).", "a reference gas, relaxed in RPBE in VASP, with its vibrations, 3 runs (2 atoms): 90 to 153 s each on 16 vCPUs (AMD EPYC).", "a reference gas, relaxed in r²SCAN+rVV10 in VASP, with its vibrations, 3 runs (2 atoms): 550 to 829 s each on 16 vCPUs (AMD EPYC).", "single points in r²SCAN and r²SCAN+rVV10 in VASP, with Bader charges by critic2, and r²SCAN's levels on the fine mesh, 4 runs (108 to 109 atoms): 4,121 to 5,478 s each on 32 vCPUs (AMD EPYC).", "a PBEsol single point in VASP, on the coarse mesh, 4 runs (108 to 109 atoms): 582 to 1,053 s each on 16 vCPUs (AMD EPYC, Intel Xeon).", "a RPBE single point in VASP, on the coarse mesh, 4 runs (108 to 109 atoms): 711 to 1,160 s each on 16 vCPUs (AMD EPYC).", "a search for forms and paths with the learned potential PET-MAD-S 1.6, which only proposes structures (109 atoms): 926 s on 8 vCPUs (AMD EPYC).", "a search for forms and paths with the learned potential PET-OMAD-S 1.0, which only proposes structures (109 atoms): 852 s on 8 vCPUs (AMD EPYC).", "the choice of the next runs, with any further paths from the learned potential PET-MAD-S 1.6, 7 runs: 2 to 242 s each on 4 vCPUs (AMD EPYC, Intel Xeon).", "a r²SCAN single point in VASP, to screen a proposed structure, 21 runs (109 atoms): 499 to 1,311 s each on 16 vCPUs (AMD EPYC, Intel Xeon).", "a r²SCAN relaxation in VASP, with the guest's force constants (109 atoms): 3,301 s on 32 vCPUs (AMD EPYC).", "a r²SCAN search for a saddle in VASP, with the guest's force constants and a descent to its ends, 4 runs (109 atoms): 1,534 to 7,896 s each on 32 vCPUs (AMD EPYC).", "a r²SCAN search for a saddle in VASP, from an elastic band, with the guest's force constants and a descent to its ends (109 atoms): 5,451 s on 32 vCPUs (Intel Xeon).", "PBEsol single points in VASP, with and without spin, 2 runs (109 atoms): 1,771 to 1,822 s each on 16 vCPUs (AMD EPYC)."]}